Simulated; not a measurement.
{"material": "P4mm BaTiO₃(110) on R3m Sb₂TeSe₂(0001)", "family": "junctions of semiconductors and insulators", "design": {"substrate": "Sb2TeSe2", "film": "BaTiO3", "fit": 1}, "method": "One abrupt interface between two stoichiometric slabs in vacuum, at 0 K, with the film strained to the substrate. Indices are on the axes of each space group's standard setting. Each crystal was relaxed beforehand in r²SCAN+rVV10 in VASP. The learned potential PET-MAD ranked its faces and endings, and with D3 chose the arrangement, and but for magnetic metals and some other magnets set the film's thinning and inner displacements and each slab's far face, which DFT holds as they are. r²SCAN+rVV10 in our DFT code (PAW, 480 eV, dipole correction) relaxed up to 6 Å on each side of the interface, and the same atoms of each slab alone, for up to three pairs of endings. The values are those of the pair with the highest work of separation less the cost of its two cuts, which is the potential's less what the bare slabs gain in DFT. Band edges are those of the unstrained bulk crystals in HSE06, plus any spin–orbit shift, lined up by the atoms' potentials in each slab's middle, and followed to the interface along any field there. The spin–orbit shifts of Sb₂TeSe₂ are HSE06's own, on that build. They're how far the whole zone's edges move, against the mean potential, when the coupling is turned on. The spin–orbit shifts of BaTiO₃ are from r²SCAN in VASP. A bare slab's levels follow its field only until a band edge reaches the Fermi level, but the dipole follows it all the way, as the joined cell's levels do.", "check_against_measurements": {"summary": "The valence offsets were compared with published measurements on 103 pairs, whatever face was measured, and the conduction offsets on 40, many of them derived from measured gaps. They were 0.91 and 0.93 eV off (root mean square). Half of the valence offsets were within 0.38 eV, but 19 missed by over 1 eV, and the worst by 3.9 eV. Sorted afterwards, those with a face that is said to be made neutral by a partly filled plane, or with a warning of a field, did no better than predicting no change, and those with a gap of over 6 eV were about 1.2 eV off. The work and the dipole are unchecked. About a fifth of the library was added after this comparison: most of its magnets, ordered alloys and semimetals, every crystal of over 24 atoms, and those with Pr, Nd or a noble gas.", "properties": {"valence offset": {"bar": "missed, with a mean error in a change of 0.92 eV, against a bar of 0.35 and 1.76 for predicting no change", "least_change_taken_as_resolved": "0.95 eV"}, "conduction offset": {"bar": "missed, with a mean error in a change of 0.70 eV, against a bar of 0.35 and 1.42 for predicting no change", "least_change_taken_as_resolved": "0.95 eV"}}}, "known_limit": "Our DFT code often warns that a k-mesh, which is shifted off Γ, lacks the crystal's symmetry. For 107 bulk crystals with that warning, the HSE06 gaps were within 0.1 eV of VASP's. Its effect on the slabs is untested.", "warnings": ["Nothing tests how far the two crystals would react in time, or whether this interface could be grown. Other faces, endings or oxygen contents can give very different values."], "caution": "Some of these results are doubtful; see the notes after them.", "substrate": {"formula": "Sb2TeSe2", "space_group": "R3m", "lattice_lengths_A": [4.113, 4.113, 29.757], "face": "(0001)", "cells_in_the_ending": 1, "outer_planes_before_relaxing": "Te, Sb at 1.8 Å", "on_the_relaxed_bare_face": "each element's outermost atom lies at a depth of 0.0 Å for Te, 1.8 Å for Sb and 3.6 Å for Se", "hse06_gap_eV": 0.33, "r2scan_rvv10_gap_without_spin_orbit_coupling_eV": 0.57, "spin_orbit_coupling_included": true, "bare_ionisation_energy_eV": null, "bare_electron_affinity_eV": null}, "film": {"formula": "BaTiO3", "space_group": "P4mm", "lattice_lengths_A": [3.976, 3.976, 4.038], "face": "(110)", "cells_in_the_ending": 1, "outer_planes_before_relaxing": "O, BaTiO at 1.4 Å, O₂ at 2.8 Å (the cut goes through a plane of O₂, and leaves it partly filled, with O)", "on_the_relaxed_bare_face": "each element's outermost atom lies at a depth of 0.0 Å for O, 0.9 Å for Ba and 1.3 Å for Ti", "note": "The lattice lengths are the unstrained crystal's, and the bare levels the strained film's.", "hse06_gap_eV": 3.28, "r2scan_rvv10_gap_without_spin_orbit_coupling_eV": 2.21, "spin_orbit_coupling_included": true, "bare_ionisation_energy_eV": 6.82, "bare_electron_affinity_eV": 3.54}, "fit": "4 cells of BaTiO₃(110) on 6 of Sb₂TeSe₂(0001), with [001] along [1-210], in 87.9 Å² and 230 atoms; the film is strained by +1.9% and −5.0% in the plane and +0.9% along its normal", "values": {"valence_offset_eV": -1.96, "conduction_offset_eV": 0.99, "work_of_separation_J_per_m2": 0.32, "shortest_distance_across_A": 2.95, "interface_dipole_eV": -0.09, "alignment": "straddling (type I), with the lower conduction edge in Sb₂TeSe₂ and the higher valence edge in Sb₂TeSe₂"}, "standard_errors": {"valence_offset_eV": 0.11, "conduction_offset_eV": 0.11, "interface_dipole_eV": 0.11}, "definitions": {"valence_offset_eV": "The film's valence edge less the substrate's.", "conduction_offset_eV": "The film's conduction edge less the substrate's.", "work_of_separation_J_per_m2": "The energy to part the interface into two relaxed slabs, with the film still strained.", "shortest_distance_across_A": "The shortest distance between an atom of the substrate and one of the film.", "interface_dipole_eV": "How far joining raises the film's levels against the substrate's, from where a common vacuum level puts them.", "standard_errors": "Rough allowances for tied endings, a field in a slab, charge in r²SCAN's bands or a semimetal's gap on the k-mesh. They aren't statistical, and leave out the method's own error."}, "search": ["the learned potential PET-MAD, with D3's dispersion, relaxed 32 placings, and has a work of separation of 0.35 J/m² for this one", "Sb₂TeSe₂ ends, before relaxing and in one cell of its face, in Te, Sb at 1.8 Å", "BaTiO₃ ends, before relaxing and in one cell of its face, in O, BaTiO at 1.4 Å, O₂ at 2.8 Å (the cut goes through a plane of O₂, and leaves it partly filled, with O)"], "other_endings": [], "bonding": "shortest distance across 2.95 Å (O–Te, the film's atom first); contacts within 1.17 times their covalent radii and 0.7 Å of both atoms' shortest: Ba–Te 4.5 per nm² at 3.76–4.02 Å", "structure": {"cell_A": [[4.113, 0.0, 0.0], [0.0, 21.374, 0.0], [0.0, 0.0, 64.0]], "symbols": "Se Sb Se Sb Te Se Sb Se Sb Te Se Sb Se Sb Te Se Sb Se Sb Te Se Sb Se Sb Te Se Sb Se Sb Te Se Sb Se Sb Te Se Sb Se Sb Te Se Sb Se Sb Te Se Sb Se Sb Te Se Sb Se Sb Te Se Sb Se Sb Te Se Sb Se Sb Te Se Sb Se Sb Te Se Sb Se Sb Te Se Sb Se Sb Te Se Sb Se Sb Te Se Sb Se Sb Te O Ba Ti O O O Ba Ti O O O Ba Ti O O O Ba Ti O O O Ba Ti O O O Ba Ti O O O Ba Ti O O O Ba Ti O O O Ba Ti O O O Ba Ti O O O Ba Ti O O O Ba Ti O O O Ba Ti O O O Ba Ti O O O Ba Ti O O O Ba Ti O O O Ba Ti O O O Ba Ti O O O Ba Ti O O O Ba Ti O O O Ba Ti O O O Ba Ti O O O Ba Ti O O O Ba Ti O O O Ba Ti O O O Ba Ti O O O Ba Ti O O O Ba Ti O O", "substrate_atoms": 90, "positions_from_the_learned_potential_A": [[0.01, 2.37, 7.58], [2.06, 3.56, 9.08], [2.06, 1.19, 10.91], [0.0, 2.37, 12.76], [0.0, 0.0, 14.53], [2.06, 1.19, 17.52], [4.11, 2.37, 19.02], [0.0, 0.0, 20.83], [2.06, 1.19, 22.68], [0.0, 2.37, 24.45], [0.0, 0.0, 27.43], [2.06, 1.19, 28.94], [4.1, 2.41, 30.74], [4.09, 0.02, 32.57], [2.11, 1.15, 34.34], [2.06, 5.94, 7.58], [0.0, 7.12, 9.08], [0.01, 4.75, 10.91], [2.06, 5.94, 12.76], [2.06, 3.56, 14.53], [0.0, 4.75, 17.52], [2.06, 5.94, 19.02], [2.06, 3.56, 20.83], [0.0, 4.75, 22.68], [2.06, 5.94, 24.45], [2.06, 3.56, 27.43], [4.11, 4.75, 28.94], [2.06, 5.94, 30.77], [2.07, 3.54, 32.64], [4.11, 4.75, 34.39], [0.01, 9.5, 7.58], [2.06, 10.69, 9.08], [2.06, 8.31, 10.91], [0.0, 9.5, 12.76], [0.0, 7.12, 14.53], [2.06, 8.31, 17.52], [4.11, 9.5, 19.02], [0.0, 7.12, 20.83], [2.06, 8.31, 22.68], [0.0, 9.5, 24.45], [0.0, 7.12, 27.43], [2.06, 8.31, 28.94], [4.06, 9.47, 30.74], [4.07, 7.14, 32.61], [2.05, 8.37, 34.33], [2.06, 13.06, 7.58], [0.0, 14.25, 9.08], [0.01, 11.88, 10.91], [2.06, 13.06, 12.76], [2.06, 10.69, 14.53], [0.0, 11.87, 17.52], [2.06, 13.06, 19.02], [2.06, 10.69, 20.83], [0.0, 11.87, 22.68], [2.06, 13.06, 24.45], [2.06, 10.69, 27.43], [4.11, 11.87, 28.94], [2.06, 13.1, 30.74], [2.06, 10.71, 32.57], [4.05, 11.84, 34.33], [0.01, 16.62, 7.58], [2.06, 17.81, 9.08], [2.06, 15.44, 10.91], [0.0, 16.62, 12.76], [0.0, 14.25, 14.53], [2.06, 15.44, 17.52], [4.11, 16.62, 19.02], [0.0, 14.25, 20.83], [2.06, 15.44, 22.68], [0.0, 16.62, 24.45], [0.0, 14.25, 27.43], [2.06, 15.44, 28.94], [4.1, 16.63, 30.77], [4.08, 14.23, 32.65], [2.05, 15.44, 34.4], [2.06, 20.19, 7.58], [0.0, 21.37, 9.08], [0.01, 19.0, 10.91], [2.06, 20.19, 12.76], [2.06, 17.81, 14.53], [0.0, 19.0, 17.52], [2.06, 20.19, 19.02], [2.06, 17.81, 20.83], [0.0, 19.0, 22.68], [2.06, 20.19, 24.45], [2.06, 17.81, 27.43], [4.11, 19.0, 28.94], [2.1, 20.16, 30.74], [2.09, 17.82, 32.61], [4.11, 19.05, 34.32], [1.0, 7.09, 56.42], [3.13, 8.4, 55.49], [1.15, 5.92, 55.09], [3.01, 5.68, 55.18], [0.96, 4.29, 53.93], [1.02, 7.04, 53.69], [3.15, 5.8, 52.36], [1.17, 8.51, 52.41], [3.0, 8.47, 52.41], [1.01, 7.14, 50.98], [1.0, 4.46, 50.97], [3.14, 8.47, 49.55], [1.16, 5.8, 49.56], [3.01, 5.8, 49.56], [1.01, 4.47, 48.14], [1.0, 7.14, 48.13], [3.14, 5.8, 46.72], [1.16, 8.47, 46.72], [3.01, 8.47, 46.72], [1.01, 7.14, 45.3], [1.0, 4.46, 45.3], [3.14, 8.47, 43.88], [1.16, 5.8, 43.88], [3.01, 5.8, 43.88], [1.0, 4.46, 42.43], [1.0, 7.13, 42.49], [3.15, 5.78, 41.08], [1.18, 8.49, 41.03], [3.0, 8.45, 41.02], [1.01, 7.0, 39.76], [0.94, 4.24, 39.48], [3.12, 8.37, 37.93], [1.14, 5.88, 38.36], [3.0, 5.66, 38.29], [0.97, 7.01, 37.01], [1.0, 1.74, 56.42], [3.13, 3.06, 55.49], [1.15, 0.58, 55.09], [3.01, 0.34, 55.18], [0.96, 20.32, 53.93], [1.02, 1.69, 53.69], [3.15, 0.46, 52.36], [1.17, 3.17, 52.41], [3.0, 3.13, 52.41], [1.01, 1.79, 50.98], [1.0, 20.5, 50.97], [3.14, 3.13, 49.55], [1.16, 0.46, 49.56], [3.01, 0.46, 49.56], [1.01, 20.5, 48.14], [1.0, 1.79, 48.13], [3.14, 0.46, 46.72], [1.16, 3.13, 46.72], [3.01, 3.13, 46.72], [1.01, 1.79, 45.3], [1.0, 20.5, 45.3], [3.14, 3.13, 43.88], [1.16, 0.46, 43.88], [3.01, 0.46, 43.88], [1.01, 20.49, 42.42], [0.99, 1.78, 42.5], [3.14, 0.44, 41.08], [1.17, 3.15, 41.02], [2.99, 3.1, 41.03], [1.01, 1.64, 39.78], [0.95, 20.28, 39.48], [3.1, 3.05, 37.85], [1.13, 0.54, 38.37], [2.99, 0.32, 38.27], [0.95, 1.7, 37.03], [1.0, 17.77, 56.42], [3.13, 19.09, 55.49], [1.15, 16.61, 55.09], [3.01, 16.37, 55.18], [0.96, 14.98, 53.93], [1.02, 17.72, 53.69], [3.15, 16.49, 52.36], [1.17, 19.2, 52.41], [3.0, 19.16, 52.41], [1.01, 17.82, 50.98], [1.0, 15.15, 50.97], [3.14, 19.16, 49.55], [1.16, 16.49, 49.56], [3.01, 16.49, 49.56], [1.01, 15.15, 48.14], [1.0, 17.82, 48.13], [3.14, 16.49, 46.72], [1.16, 19.16, 46.72], [3.01, 19.16, 46.72], [1.01, 17.82, 45.3], [1.0, 15.15, 45.3], [3.14, 19.16, 43.88], [1.16, 16.49, 43.88], [3.01, 16.49, 43.88], [1.01, 15.15, 42.43], [1.0, 17.82, 42.49], [3.15, 16.46, 41.08], [1.17, 19.18, 41.03], [2.99, 19.13, 41.02], [1.02, 17.68, 39.76], [0.97, 14.93, 39.49], [3.13, 19.06, 37.93], [1.16, 16.56, 38.36], [3.02, 16.34, 38.29], [1.01, 17.7, 37.01], [1.0, 12.43, 56.42], [3.13, 13.74, 55.49], [1.15, 11.27, 55.09], [3.01, 11.02, 55.18], [0.96, 9.64, 53.93], [1.02, 12.38, 53.69], [3.15, 11.14, 52.36], [1.17, 13.86, 52.41], [3.0, 13.82, 52.41], [1.01, 12.48, 50.98], [1.0, 9.81, 50.97], [3.14, 13.82, 49.55], [1.16, 11.14, 49.56], [3.01, 11.15, 49.56], [1.01, 9.81, 48.14], [1.0, 12.48, 48.13], [3.14, 11.14, 46.72], [1.16, 13.82, 46.72], [3.01, 13.82, 46.72], [1.01, 12.48, 45.3], [1.0, 9.81, 45.3], [3.14, 13.82, 43.88], [1.16, 11.14, 43.88], [3.01, 11.15, 43.88], [1.01, 9.8, 42.42], [1.0, 12.47, 42.5], [3.16, 11.12, 41.08], [1.18, 13.84, 41.03], [3.0, 13.79, 41.04], [1.03, 12.33, 39.78], [0.97, 9.59, 39.48], [3.14, 13.74, 37.85], [1.18, 11.24, 38.37], [3.04, 11.01, 38.27], [1.05, 12.4, 37.04]], "relaxed_positions_A": [[0.01, 2.37, 7.58], [2.06, 3.56, 9.08], [2.06, 1.19, 10.91], [0.0, 2.37, 12.76], [0.0, 0.0, 14.53], [2.06, 1.19, 17.52], [4.11, 2.37, 19.02], [0.0, 0.0, 20.83], [2.06, 1.19, 22.68], [0.0, 2.37, 24.45], [0.0, 0.0, 27.43], [2.06, 1.19, 28.94], [4.12, 2.42, 30.77], [4.09, 0.03, 32.59], [2.1, 1.16, 34.38], [2.06, 5.94, 7.58], [0.0, 7.12, 9.08], [0.01, 4.75, 10.91], [2.06, 5.94, 12.76], [2.06, 3.56, 14.53], [0.0, 4.75, 17.52], [2.06, 5.94, 19.02], [2.06, 3.56, 20.83], [0.0, 4.75, 22.68], [2.06, 5.94, 24.45], [2.06, 3.56, 27.43], [4.11, 4.75, 28.94], [2.06, 5.95, 30.8], [2.08, 3.55, 32.66], [4.13, 4.77, 34.43], [0.01, 9.5, 7.58], [2.06, 10.69, 9.08], [2.06, 8.31, 10.91], [0.0, 9.5, 12.76], [0.0, 7.12, 14.53], [2.06, 8.31, 17.52], [4.11, 9.5, 19.02], [0.0, 7.12, 20.83], [2.06, 8.31, 22.68], [0.0, 9.5, 24.45], [0.0, 7.12, 27.43], [2.06, 8.31, 28.94], [4.08, 9.46, 30.76], [4.09, 7.15, 32.58], [2.05, 8.37, 34.35], [2.06, 13.06, 7.58], [0.0, 14.25, 9.08], [0.01, 11.88, 10.91], [2.06, 13.06, 12.76], [2.06, 10.69, 14.53], [0.0, 11.87, 17.52], [2.06, 13.06, 19.02], [2.06, 10.69, 20.83], [0.0, 11.87, 22.68], [2.06, 13.06, 24.45], [2.06, 10.69, 27.43], [4.11, 11.87, 28.94], [2.05, 13.1, 30.77], [2.08, 10.71, 32.58], [4.07, 11.84, 34.37], [0.01, 16.62, 7.58], [2.06, 17.81, 9.08], [2.06, 15.44, 10.91], [0.0, 16.62, 12.76], [0.0, 14.25, 14.53], [2.06, 15.44, 17.52], [4.11, 16.62, 19.02], [0.0, 14.25, 20.83], [2.06, 15.44, 22.68], [0.0, 16.62, 24.45], [0.0, 14.25, 27.43], [2.06, 15.44, 28.94], [4.11, 16.63, 30.79], [4.08, 14.23, 32.66], [2.04, 15.45, 34.43], [2.06, 20.19, 7.58], [0.0, 21.37, 9.08], [0.01, 19.0, 10.91], [2.06, 20.19, 12.76], [2.06, 17.81, 14.53], [0.0, 19.0, 17.52], [2.06, 20.19, 19.02], [2.06, 17.81, 20.83], [0.0, 19.0, 22.68], [2.06, 20.19, 24.45], [2.06, 17.81, 27.43], [4.11, 19.0, 28.94], [2.09, 20.15, 30.76], [2.07, 17.84, 32.58], [4.12, 19.06, 34.34], [1.01, 7.08, 56.42], [3.13, 8.39, 55.49], [1.15, 5.92, 55.09], [3.02, 5.67, 55.18], [0.97, 4.29, 53.93], [1.02, 7.03, 53.69], [3.16, 5.79, 52.36], [1.18, 8.51, 52.41], [3.0, 8.47, 52.41], [1.01, 7.13, 50.98], [1.01, 4.46, 50.97], [3.15, 8.47, 49.55], [1.16, 5.8, 49.55], [3.01, 5.8, 49.56], [1.01, 4.46, 48.14], [1.01, 7.13, 48.13], [3.15, 5.8, 46.72], [1.16, 8.47, 46.72], [3.01, 8.47, 46.72], [1.01, 7.13, 45.3], [1.01, 4.46, 45.3], [3.15, 8.47, 43.88], [1.16, 5.8, 43.88], [3.01, 5.8, 43.88], [1.01, 4.45, 42.43], [1.0, 7.12, 42.49], [3.14, 5.77, 41.07], [1.18, 8.48, 41.03], [3.0, 8.44, 41.03], [1.01, 6.99, 39.76], [0.95, 4.24, 39.49], [3.12, 8.38, 37.97], [1.13, 5.88, 38.35], [3.0, 5.66, 38.28], [0.98, 7.05, 37.03], [1.01, 1.74, 56.42], [3.13, 3.05, 55.49], [1.15, 0.57, 55.09], [3.02, 0.33, 55.18], [0.97, 20.32, 53.93], [1.02, 1.69, 53.69], [3.16, 0.45, 52.36], [1.18, 3.16, 52.41], [3.0, 3.12, 52.41], [1.01, 1.79, 50.98], [1.01, 20.49, 50.97], [3.15, 3.12, 49.55], [1.16, 0.45, 49.55], [3.01, 0.45, 49.56], [1.01, 20.49, 48.14], [1.01, 1.79, 48.13], [3.15, 0.45, 46.72], [1.16, 3.12, 46.72], [3.01, 3.12, 46.72], [1.01, 1.79, 45.3], [1.01, 20.49, 45.3], [3.15, 3.12, 43.88], [1.16, 0.45, 43.88], [3.01, 0.45, 43.88], [1.01, 20.48, 42.43], [1.0, 1.78, 42.5], [3.14, 0.43, 41.08], [1.17, 3.14, 41.03], [2.99, 3.09, 41.03], [1.01, 1.64, 39.77], [0.95, 20.28, 39.5], [3.09, 3.05, 37.91], [1.12, 0.54, 38.36], [2.99, 0.32, 38.26], [0.95, 1.72, 37.04], [1.01, 17.77, 56.42], [3.13, 19.08, 55.49], [1.15, 16.61, 55.09], [3.02, 16.36, 55.18], [0.97, 14.97, 53.93], [1.02, 17.72, 53.69], [3.16, 16.48, 52.36], [1.18, 19.2, 52.41], [3.0, 19.15, 52.41], [1.01, 17.82, 50.98], [1.01, 15.15, 50.97], [3.15, 19.15, 49.55], [1.16, 16.48, 49.55], [3.01, 16.48, 49.56], [1.01, 15.15, 48.14], [1.01, 17.82, 48.13], [3.15, 16.48, 46.72], [1.16, 19.15, 46.72], [3.01, 19.16, 46.72], [1.01, 17.82, 45.3], [1.01, 15.15, 45.3], [3.15, 19.15, 43.88], [1.16, 16.48, 43.88], [3.01, 16.48, 43.88], [1.02, 15.14, 42.43], [1.0, 17.81, 42.49], [3.15, 16.45, 41.07], [1.17, 19.17, 41.04], [2.99, 19.13, 41.03], [1.02, 17.68, 39.76], [0.98, 14.93, 39.49], [3.12, 19.06, 37.96], [1.15, 16.57, 38.35], [3.02, 16.35, 38.29], [1.01, 17.74, 37.03], [1.01, 12.42, 56.42], [3.13, 13.74, 55.49], [1.15, 11.26, 55.09], [3.02, 11.02, 55.18], [0.97, 9.63, 53.93], [1.02, 12.38, 53.69], [3.16, 11.14, 52.36], [1.18, 13.85, 52.41], [3.0, 13.81, 52.41], [1.01, 12.48, 50.98], [1.01, 9.8, 50.97], [3.15, 13.81, 49.55], [1.16, 11.14, 49.55], [3.01, 11.14, 49.56], [1.01, 9.8, 48.14], [1.01, 12.47, 48.13], [3.15, 11.14, 46.72], [1.16, 13.81, 46.72], [3.01, 13.81, 46.72], [1.01, 12.48, 45.3], [1.01, 9.8, 45.3], [3.15, 13.81, 43.88], [1.16, 11.14, 43.88], [3.01, 11.14, 43.88], [1.02, 9.79, 42.43], [1.0, 12.46, 42.5], [3.16, 11.11, 41.08], [1.18, 13.83, 41.03], [3.01, 13.78, 41.03], [1.04, 12.33, 39.77], [0.98, 9.59, 39.49], [3.14, 13.74, 37.9], [1.17, 11.24, 38.36], [3.04, 11.01, 38.27], [1.05, 12.43, 37.05]], "largest_force_eV_per_A": 0.019}, "notes_on_the_results": {"warnings": ["The slab of Sb₂TeSe₂ carries a field, by which its levels are put 0.75 eV lower at the interface than in its middle. The values are less sure for that.", "In the slab of Sb₂TeSe₂, the elements' potentials have shifted from the bulk's by amounts that differ by 0.31 eV, and their mean places its edges.", "Alone, the slab of Sb₂TeSe₂ has states deep in its gap, as a face that isn't fully reconstructed does. Its bare levels, the dipole and the work may therefore be far from a real surface's, and so may the line-up where the crystals hardly bond.", "Spin–orbit coupling may close or invert Sb₂TeSe₂'s gap, so its edges may be out by a few tenths of an eV.", "In the slab of BaTiO₃, the elements' potentials have shifted from the bulk's by amounts that differ by 0.31 eV, and their mean places its edges.", "BaTiO₃'s bare levels, and so the dipole, are those of its partly filled plane, and may be far from a real surface's. So may the line-up, where the crystals hardly bond.", "The comparison with measurements had no search of the whole zone, and took every spin–orbit shift from r²SCAN, so it doesn't test how the edges of Sb₂TeSe₂ are found here."], "why_null": "Values of bare_ionisation_energy_eV and bare_electron_affinity_eV that aren't known to be sound are left out."}, "run_times": ["structure search with the learned potential PET-MAD and D3 (230 atoms): 401 s on 16 vCPUs (AMD EPYC).", "r²SCAN+rVV10 potentials and edges of a bulk crystal in our DFT code, 2 runs (5 atoms): 6 to 7 s each on 16 vCPUs (AMD EPYC, Intel Xeon).", "HSE06 band edges of a bulk crystal in our DFT code, 2 runs (5 atoms): 14 to 21 s each on 16 vCPUs (Intel Xeon).", "r²SCAN+rVV10 relaxation of a slab in our DFT code, 3 runs (90 to 230 atoms): 243 to 2,456 s each on 16 vCPUs (Intel Xeon).", "r²SCAN+rVV10 single point of a slab in our DFT code (230 atoms): 543 s on 60 vCPUs (Intel Xeon).", "r²SCAN+rVV10 single point of a slab in our DFT code, 2 runs (90 to 140 atoms): 145 to 308 s each on 16 vCPUs (Intel Xeon).", "HSE06 band edges of Sb₂TeSe₂, at listed points and over the zone, in our DFT code (5 atoms): 22 s on 16 vCPUs (Intel Xeon).", "HSE06 band edges of Sb₂TeSe₂ over the zone, without and with spin–orbit coupling, each started from r²SCAN, in our DFT code (5 atoms): 251 s on 16 vCPUs (Intel Xeon).", "HSE06 band edges of BaTiO₃, at listed points and over the zone, in our DFT code (5 atoms): 11 s on 16 vCPUs (AMD EPYC)."]}